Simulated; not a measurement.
{"formula": "Ba4Au9In13", "space_group": "P-6m2", "property": "plasma frequency and Fermi velocity", "method": {"name": "r²SCAN", "program": "The DFT code and BoltzTraP2 26.3.1", "known_error": "In our tests on 28 metals, its plasma frequencies missed the measured ones by 13% in the median and were mostly too high, most of all in the magnets Fe and FeSn, at 1.7 and 2.6 times the measured."}, "notes": ["BoltzTraP2 interpolated the bands from 567 irreducible k-points. The sums over the Fermi surface are at 300 K, without spin–orbit coupling. The plasma frequency is Drude's, unscreened. All electrons are taken to have one mean free path λ, which isn't calculated. Correlations that make electrons heavier are left out."], "structure": {"cell": {"a": 12.802, "c": 4.613}, "sites": [["Ba", "1a", 0, 0, 0], ["Ba", "3k", 0.4627, 0.5373, 0.5], ["Au", "3j", 0.2099, 0.7901, 0], ["Au", "3j", 0.5831, 0.4169, 0], ["Au", "3k", 0.8764, 0.1236, 0.5], ["In", "1c", "1/3", "2/3", 0], ["In", "3k", 0.1329, 0.8671, 0.5], ["In", "3k", 0.7484, 0.2516, 0.5], ["In", "6l", 0.3251, 0.0431, 0]], "relaxed_in": "r²SCAN", "starting_structure": "a guess, made by putting other elements into another crystal's structure, and relaxing or resizing it with learned potentials"}, "values": {"plasma_frequency_eV": 3.57, "rms_fermi_velocity_1e5_m_per_s": 5.57, "resistivity_times_mean_free_path_1e-16_ohm_m2": 22.5, "lowest_plasma_frequency_eV": 2.76, "highest_plasma_frequency_eV": 4.79, "resistivity_times_mean_free_path_along_best_axis_1e-16_ohm_m2": 12.5, "resistivity_times_mean_free_path_along_worst_axis_1e-16_ohm_m2": 37.6}, "ground_state": {"method": "r²SCAN", "program": "dft", "energy_above_hull_meV_per_atom": 0, "magnetic_order": "none"}, "notes_on_the_results": {"notes": ["The plasma frequency is 2.76 eV in the ab plane and 4.79 along c, with a root mean square of 3.57. On their own k-mesh, these sums have 0.40 states per eV and atom at the Fermi level.", "The resistivity times λ is 37.6 × 10⁻¹⁶ Ω m² in the ab plane and 12.5 along c, with a harmonic mean of 22.5."]}, "run_times": {"this_property": ["r²SCAN single point with band energies, 9 runs (26 atoms, 81 k-points): from 44 s (bands at 24 k-points) to 11 min (bands at 320 k-points) on 16 vCPUs (Intel Xeon), summing to 51 min.", "BoltzTraP2, band interpolation and Boltzmann transport, 5 runs (26 atoms, 14 bands): from 4 s (40 irreducible k-points) to 8 s (210 irreducible k-points) on 4 vCPUs (Intel Xeon), summing to 28 s.", "Together these used 14 vCPU-hours."]}}